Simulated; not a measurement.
{"title": "Ordered monolayers of R–NH₂ (R = octyl) on bare Re(0001)", "method": "Plane-wave PAW DFT in VASP 6.6.1, at 0 K with no vibrations. rev-vdW-DF2 relaxed the structures, and r²SCAN+rVV10, optB88-vdW and BEEF-vdW are single points on those. The three vdW-DFs use VASP's recommended PAW datasets at 500 eV, and r²SCAN+rVV10 harder ones at 600 eV. The single points have real-space projectors, a dipole correction and on a metal a finer mesh of k-points than the relaxations. Smearing is Gaussian, of 0.15 eV on a metal and otherwise 0.03, and energies are extrapolated to none. At each density, rigid molecules with extended chains were packed from random starts, the learned potential PET-MAD-S with D3 relaxed and varied the best of those, and DFT relaxed the lowest few. The free molecule is the lowest of up to four conformers, with its chain extended.", "known_errors": "This kind of calculation missed our marks against measured monolayers, each of which was compared at its measured density, or else at the one with the lowest energy per molecule. For 33 layers the change of work function was off by 0.5 to 0.6 eV (69 to 87%, by the functional), mostly too negative, which is about as poor as guessing one value. Only 8 of those were measured from a clean face, and there rev-vdW-DF2 was off by 0.4 eV (56%). The tilts of 22 were off by 23° (109%), mostly too large. The thicknesses of 13 were off by 18%, and the densities of 18 by 19%, both mostly too small. The energies are unchecked. A second, harder search of 55 random layers found a packing over 0.1 eV lower for 3 of them, by up to 0.3 eV (16%). It moved their changes of work function, which depend strongly on the packing, by about 0.14 eV (12%) on average, and by up to 1.6 eV. Finer k-points moved 16 layers' energies by at most 0.02 eV (0.3% on average). The layer is a perfect crystal with at most three molecules in its cell, on a flat face. So small a cell can space the heads unevenly, which overstates a layer's crowding. A real layer has disordered chains, domains and pinholes, and may rebuild the face, as thiolates do on Cu, Ag and Au by binding adatoms. The search started from the stated form of the head, with acidic protons free to move, so another form may be lower. No barrier to forming the layer, or to its falling apart, was calculated. The energies leave out the entropy that a gas loses on binding, and any solvent, so they don't by themselves say which density forms. ", "face": {"name": "bare Re(0001)", "made": "The slab was cut from the bulk crystal, with 4 atomic layers. The lowest 2 are held at the bulk's places. It keeps the lattice constants of r²SCAN+rVV10, and was relaxed again in each layer's own cell."}, "molecule": {"formula": "C₈H₁₉N", "smiles": "NCCCCCCCC", "R": "octyl"}, "equation": "R–NH₂ → RNH₂*", "notation": "* marks what is on the face, and a negative energy is downhill from the clean face and the gas. A tilt is from the face's normal, and the thickness runs from the clean face's highest atom to each molecule's highest, both other than H, and is averaged over the cell's molecules. The change of work function is that of the vacuum level over the face, against that under the slab.", "layers": [{"molecules_per_nm²": 5.08, "area_per_molecule_Å²": 19.7, "molecules_in_the_cell": 1, "k_points": "10×10", "energy_of_the_equation_per_molecule_eV": {"rev-vdW-DF2": -1.5, "r²SCAN+rVV10": -1.58, "optB88-vdW": -1.74, "BEEF-vdW": -0.97}, "energy_per_area_in_rev-vdW-DF2_eV_per_nm²": -7.6, "change_of_work_function_eV": {"rev-vdW-DF2": -3.07, "r²SCAN+rVV10": -3.21, "optB88-vdW": -3.07, "BEEF-vdW": -3.04}, "work_function_of_the_clean_slab_eV": {"rev-vdW-DF2": 5.26, "r²SCAN+rVV10": 5.16, "optB88-vdW": 5.25, "BEEF-vdW": 5.22}, "tilt_of_each_tail_degrees": [29], "thickness_Å": 11.3, "gauche_bonds_within_the_cell's_tails": 0, "each_molecule's_bonds_to_the_face_Å": ["N–Re 2.32"], "packings_relaxed_with_the_potential": 54, "DFT's_other_packings_above_it_eV_per_molecule": [0.0, 0.02]}, {"molecules_per_nm²": 4.36, "area_per_molecule_Å²": 22.9, "molecules_in_the_cell": 2, "k_points": "4×9", "energy_of_the_equation_per_molecule_eV": {"rev-vdW-DF2": -1.54, "r²SCAN+rVV10": -1.64, "optB88-vdW": -1.78, "BEEF-vdW": -1.04}, "energy_per_area_in_rev-vdW-DF2_eV_per_nm²": -6.7, "change_of_work_function_eV": {"rev-vdW-DF2": -2.86, "r²SCAN+rVV10": -2.99, "optB88-vdW": -2.85, "BEEF-vdW": -2.83}, "work_function_of_the_clean_slab_eV": {"rev-vdW-DF2": 5.28, "r²SCAN+rVV10": 5.17, "optB88-vdW": 5.26, "BEEF-vdW": 5.23}, "tilt_of_each_tail_degrees": [40, 40], "thickness_Å": 10.1, "gauche_bonds_within_the_cell's_tails": 0, "each_molecule's_bonds_to_the_face_Å": ["N–Re 2.33", "N–Re 2.33"], "packings_relaxed_with_the_potential": 80, "DFT's_other_packings_above_it_eV_per_molecule": [0.03, 0.14]}, {"molecules_per_nm²": 3.81, "area_per_molecule_Å²": 26.2, "molecules_in_the_cell": 1, "k_points": "8×9", "energy_of_the_equation_per_molecule_eV": {"rev-vdW-DF2": -1.67, "r²SCAN+rVV10": -1.77, "optB88-vdW": -1.9, "BEEF-vdW": -1.16}, "energy_per_area_in_rev-vdW-DF2_eV_per_nm²": -6.4, "change_of_work_function_eV": {"rev-vdW-DF2": -2.64, "r²SCAN+rVV10": -2.73, "optB88-vdW": -2.62, "BEEF-vdW": -2.6}, "work_function_of_the_clean_slab_eV": {"rev-vdW-DF2": 5.29, "r²SCAN+rVV10": 5.18, "optB88-vdW": 5.27, "BEEF-vdW": 5.24}, "tilt_of_each_tail_degrees": [49], "thickness_Å": 8.9, "gauche_bonds_within_the_cell's_tails": 0, "each_molecule's_bonds_to_the_face_Å": ["N–Re 2.31"], "packings_relaxed_with_the_potential": 66, "DFT's_other_packings_above_it_eV_per_molecule": [0.01, 0.02]}], "between_the_densities": {"molecules_per_nm²_with_the_lowest_energy_per_molecule": {"rev-vdW-DF2": 3.81, "r²SCAN+rVV10": 3.81, "optB88-vdW": 3.81, "BEEF-vdW": 3.81}, "one_density_is_within_0.05_eV_of_the_lowest_in_every_method": true, "energy_of_each_added_molecule_eV": {"from 3.81 to 4.36 per nm²": {"rev-vdW-DF2": -0.7, "r²SCAN+rVV10": -0.7, "optB88-vdW": -0.9, "BEEF-vdW": -0.2}, "from 4.36 to 5.08 per nm²": {"rev-vdW-DF2": -1.2, "r²SCAN+rVV10": -1.2, "optB88-vdW": -1.5, "BEEF-vdW": -0.5}}, "note": "An added molecule's energy is a small difference between two layers, which magnifies their errors several times."}, "structure_of_one_layer": {"molecules_per_nm²": 5.08, "cell_Å": [[-0.0, 4.766, 0.0], [-4.127, -2.383, 0.0], [0.0, 0.0, 36.0]], "atoms_Å": ["Re 0.00 1.59 1.00 held", "Re -2.75 -1.59 3.23 held", "Re 0.00 1.59 5.53", "Re -2.75 3.18 7.72", "Re -2.75 1.59 1.00 held", "Re -1.38 0.79 3.23 held", "Re -2.76 1.60 5.53", "Re -1.39 0.80 7.62", "Re -1.38 -0.79 1.00 held", "Re 0.00 3.18 3.23 held", "Re -1.39 3.97 5.53", "Re -4.14 0.79 7.62", "N -2.88 -1.55 10.04", "C -1.92 -0.81 10.87", "C -2.37 -0.60 12.31", "C -1.39 0.25 13.11", "C -1.87 0.57 14.53", "C -0.89 1.45 15.31", "C -1.36 1.78 16.72", "C -0.38 2.66 17.49", "C -0.84 2.98 18.91", "H -2.93 -2.55 10.31", "H -3.83 -1.16 10.13", "H -1.76 0.17 10.37", "H -0.95 -1.34 10.81", "H -3.36 -0.10 12.31", "H -2.52 -1.57 12.81", "H -1.21 1.20 12.57", "H -0.41 -0.26 13.16", "H -2.85 1.07 14.48", "H -2.03 -0.37 15.08", "H 0.09 0.95 15.36", "H -0.72 2.39 14.75", "H -1.53 0.85 17.29", "H -2.35 2.29 16.68", "H -0.22 3.60 16.93", "H 0.60 2.16 17.52", "H -0.96 2.06 19.51", "H -1.81 3.51 18.91", "H -0.12 3.63 19.44"]}, "run_times": ["rev-vdW-DF2 relaxation of a molecule in VASP, with the learned potential PET-MAD-S choosing the steps, 2 runs (28 atoms): 209 to 240 s each on 32 vCPUs (AMD EPYC, Intel Xeon).", "single points of a molecule in VASP, in rev-vdW-DF2, optB88-vdW, BEEF-vdW (28 atoms): 288 s on 32 vCPUs (AMD EPYC).", "single points of a molecule in VASP, in r²SCAN+rVV10 (28 atoms): 267 s on 32 vCPUs (AMD EPYC).", "search over packings with the learned potential PET-MAD-S and D3, 2 runs (40 to 44 atoms): 141 to 147 s each on 16 vCPUs (AMD EPYC, Intel Xeon).", "rev-vdW-DF2 relaxation in VASP, with the learned potential PET-MAD-S choosing the steps, 14 runs (12 to 44 atoms): 444 to 2,763 s each on 16 vCPUs (AMD EPYC, Intel Xeon).", "single points in VASP, in rev-vdW-DF2, optB88-vdW, BEEF-vdW, 8 runs (12 to 44 atoms): 1,670 to 4,314 s each on 16 vCPUs (AMD EPYC, Intel Xeon).", "single points in VASP, in r²SCAN+rVV10, 6 runs (12 to 84 atoms): 1,991 to 4,958 s each on 32 vCPUs (AMD EPYC, Intel Xeon).", "single points in VASP, in rev-vdW-DF2, with spin, 2 runs (40 to 44 atoms): 753 to 859 s each on 16 vCPUs (AMD EPYC, Intel Xeon).", "search over packings with the learned potential PET-MAD-S and D3 (84 atoms): 373 s on 32 vCPUs (AMD EPYC).", "rev-vdW-DF2 relaxation in VASP, with the learned potential PET-MAD-S choosing the steps, 3 runs (84 atoms): 2,385 to 6,124 s each on 32 vCPUs (AMD EPYC, Intel Xeon).", "single points in VASP, in rev-vdW-DF2, optB88-vdW, BEEF-vdW, 2 runs (84 atoms): 4,779 to 6,728 s each on 32 vCPUs (AMD EPYC).", "single points in VASP, in rev-vdW-DF2, with spin (84 atoms): 1,851 s on 32 vCPUs (AMD EPYC)."]}